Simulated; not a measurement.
{"material": "P6/mmm AlB₂(0001) on R-3 ZnTiO₃(0001)", "family": "metals on semiconductors and insulators", "design": {"substrate": "ZnTiO3", "film": "AlB2", "fit": 1}, "method": "One abrupt interface between two stoichiometric slabs in vacuum, at 0 K, with the film strained to the substrate. Indices are on the axes of each space group's standard setting. Each crystal was relaxed beforehand in r²SCAN+rVV10 in VASP. The learned potential PET-MAD ranked its faces and endings, and with D3 chose the arrangement, and but for magnetic metals and some other magnets set the film's thinning and inner displacements and each slab's far face, which DFT holds as they are. r²SCAN+rVV10 in our DFT code (PAW, 480 eV, dipole correction) relaxed up to 6 Å on each side of the interface, and the same atoms of each slab alone, for up to three pairs of endings. The values are those of the pair with the highest work of separation less the cost of its two cuts, which is the potential's less what the bare slabs gain in DFT. Band edges are those of the unstrained bulk crystals in HSE06, plus any spin–orbit shift from r²SCAN in VASP, lined up by the atoms' potentials in each slab's middle, and followed to the interface along any field there.", "check_against_measurements": {"summary": "The barriers were compared with published measurements on 249 pairs, whatever face was measured and with a pair's two barriers related by its measured gap, and were 0.45 eV off for electrons and 0.53 for holes (root mean square), with the largest misses on wide gaps. Their differences between two substrates under one metal beat predicting none, though for electrons only narrowly without the gaps of over 5 eV, but those between two metals on one substrate didn't: they were 0.44 eV off against 0.38, though 70% of those measured at 0.2 eV or more had the right sign. The works were compared with those of 62 pairs, mostly from liquid drops on ceramics or glass and then raised by 28% (the median by which the solid metals' calculated surface energies exceed their liquids' measured surface tensions), and were 0.76 J/m² too high on average, most of all on nitrides, SiC and diamond, and their differences were worse than predicting none (1.04 against 0.54 J/m²). The dipole is unchecked. Where two metals' barriers were calculated to differ by 0.65 eV or more, the measured difference was typically a third of that, so a ranking of metals is the calculation's, and may not hold in real contacts. The 25 electron barriers that were calculated at 0.6 eV or less, with 1.5 eV or more for holes, were 0.5 eV too low on average. About a fifth of the library was added after this comparison: most of its magnets, ordered alloys and semimetals, every crystal of over 24 atoms, and those with Pr, Nd or a noble gas. Eleven electron barriers with those metals, seven of them Cr's, were then 0.77 eV off, or 0.43 without Cr on BN, which was 2.2 eV too low. Three more were stopped unfinished.", "properties": {"electron barrier": {"bar": "missed, with an error in a change of substrate of 0.63 eV, against a bar of 0.40 and 1.31 for predicting no change", "least_change_taken_as_resolved": "0.65 eV"}, "hole barrier": {"bar": "missed, with an error in a change of substrate of 0.80 eV, against a bar of 0.40 and 1.71 for predicting no change", "least_change_taken_as_resolved": "0.8 eV"}}, "failed": {"a barrier's change between two metals on one substrate": "an error of 0.44 eV, against a bar of 0.40 and 0.38 for predicting no change", "work of separation": "an error in a change of 1.04 J/m², against a bar of 0.45 and 0.54 for predicting no change"}}, "known_limit": "Against measurements of liquid metals on crystals with a gap, this method's works of separation did worse than predicting no change. They are those of ideal, clean faces, and can be many times the measured ones, above all on diamond, SiC and nitrides. Our DFT code often warns that a k-mesh, which is shifted off Γ, lacks the crystal's symmetry. For 107 bulk crystals with that warning, the HSE06 gaps were within 0.1 eV of VASP's. Its effect on the slabs is untested.", "warnings": ["Nothing tests how far the two crystals would react in time, or whether this interface could be grown. Other faces, endings or oxygen contents can give very different values."], "caution": "Some of these results are doubtful; see the notes after them.", "substrate": {"formula": "ZnTiO3", "space_group": "R-3", "lattice_lengths_A": [5.069, 5.069, 13.822], "face": "(0001)", "cells_in_the_ending": 1, "outer_planes_before_relaxing": "Zn, O₃ at 0.8 Å, Ti at 1.6 Å, Ti at 2.2 Å", "on_the_relaxed_bare_face": "each element's outermost atom lies at a depth of 0.0 Å for Zn, 0.2 Å for O and 1.1 Å for Ti", "hse06_gap_eV": 4.76, "r2scan_rvv10_gap_without_spin_orbit_coupling_eV": 3.45, "spin_orbit_coupling_included": true, "bare_ionisation_energy_eV": 7.42, "bare_electron_affinity_eV": 2.66}, "film": {"formula": "AlB2", "space_group": "P6/mmm", "lattice_lengths_A": [2.988, 2.988, 3.265], "face": "(0001)", "cells_in_the_ending": 1, "outer_planes_before_relaxing": "Al, B₂ at 1.6 Å", "on_the_relaxed_bare_face": "each element's outermost atom lies at a depth of 0.0 Å for Al and 1.7 Å for B", "note": "The lattice lengths are the unstrained crystal's, and the bare levels the strained film's.", "bare_work_function_eV": 4.39}, "fit": "3 cells of AlB₂(0001) on 1 of ZnTiO₃(0001), with [01-10] along [1-210], in 22.3 Å² and 76 atoms; the film is strained by −2.1% and −2.1% in the plane and +0.4% along its normal", "values": {"electron_barrier_eV": 0.56, "hole_barrier_eV": 4.2, "work_of_separation_J_per_m2": 1.81, "shortest_distance_across_A": 1.88, "interface_dipole_eV": 1.17}, "standard_errors": {"electron_barrier_eV": 0.2, "hole_barrier_eV": 0.2, "interface_dipole_eV": 0.2}, "definitions": {"electron_barrier_eV": "The substrate's conduction edge less the Fermi level.", "hole_barrier_eV": "The Fermi level less the substrate's valence edge.", "work_of_separation_J_per_m2": "The energy to part the interface into two relaxed slabs, with the film still strained.", "shortest_distance_across_A": "The shortest distance between an atom of the substrate and one of the film.", "interface_dipole_eV": "How far joining raises the film's levels against the substrate's, from where a common vacuum level puts them.", "standard_errors": "Rough allowances for tied endings, a field in a slab, charge in r²SCAN's bands or a semimetal's gap on the k-mesh. They aren't statistical, and leave out the method's own error."}, "search": ["the learned potential PET-MAD, with D3's dispersion, relaxed 32 placings of 2 pairs of endings, and has a work of separation of 2.25 J/m² for this one", "ZnTiO₃ ends, before relaxing and in one cell of its face, in Zn, O₃ at 0.8 Å, Ti at 1.6 Å, Ti at 2.2 Å", "AlB₂ ends, before relaxing and in one cell of its face, in Al, B₂ at 1.6 Å"], "other_endings": ["in the same DFT with AlB₂ ending in B₂, Al at 1.6 Å, which ranks 1.15 J/m² behind: electron barrier 3.93 eV, hole barrier 0.83 eV, dipole −0.59 eV and work of separation 0.68 J/m², with a bare work function of 6.01 eV for AlB₂ and B–Zn nearest across (its joined cell's furthest atom, of Zn, moved 0.32 Å)"], "bonding": "shortest distance across 1.88 Å (Al–O, the film's atom first); contacts within 1.17 times their covalent radii and 0.7 Å of both atoms' shortest: Al–O 13.5 per nm² at 1.88–1.90 Å, Al–Zn 9.0 per nm² at 2.59–2.69 Å", "structure": {"cell_A": [[5.069, 0.0, 0.0], [-2.535, 4.39, 0.0], [0.0, 0.0, 44.8]], "symbols": "Zn O O O Ti Ti O O O Zn Zn O O O Ti Ti O O O Zn Zn O O O Ti Ti O O O Zn Zn O O O Ti Ti O O O Zn B B Al B B Al B B Al B B Al B B Al B B Al B B Al B B Al B B Al B B Al B B Al B B Al", "substrate_atoms": 40, "positions_from_the_learned_potential_A": [[2.53, 4.39, 7.05], [3.21, 0.05, 7.28], [3.42, 2.76, 7.28], [0.97, 1.58, 7.28], [-0.0, 2.92, 8.1], [2.53, 1.46, 8.59], [-0.72, 4.33, 9.46], [-0.86, 1.6, 9.46], [1.57, 2.84, 9.46], [2.53, 4.39, 10.32], [-0.0, 2.93, 11.04], [3.23, 3.0, 11.88], [0.85, 1.3, 11.88], [3.52, 0.09, 11.88], [2.53, 1.46, 12.69], [-0.0, 0.0, 13.26], [1.83, 2.85, 14.07], [1.68, 0.16, 14.07], [4.09, 1.38, 14.07], [-0.0, 2.93, 14.9], [2.53, 1.46, 15.65], [0.7, 1.54, 16.49], [0.85, 4.23, 16.49], [-1.55, 3.01, 16.49], [-0.0, 0.0, 17.3], [-0.0, 2.93, 17.86], [-0.7, 1.39, 18.68], [1.68, 3.09, 18.68], [-0.98, 4.3, 18.68], [2.53, 1.46, 19.42], [0.0, 0.0, 20.2], [3.26, 0.1, 21.1], [3.37, 2.79, 21.12], [0.99, 1.53, 21.11], [0.01, 2.94, 21.81], [2.54, 1.47, 22.43], [-0.63, 4.29, 23.38], [-0.83, 1.67, 23.35], [1.5, 2.83, 23.35], [0.01, 0.01, 24.48], [2.41, 1.51, 37.75], [1.57, 2.97, 37.75], [3.25, 2.97, 36.24], [2.4, 1.51, 34.5], [1.56, 2.97, 34.5], [3.24, 2.97, 32.9], [2.4, 1.51, 31.26], [1.55, 2.97, 31.26], [3.24, 2.97, 29.64], [2.41, 1.5, 27.98], [1.56, 2.98, 28.05], [3.25, 2.99, 26.5], [-0.12, 2.97, 37.75], [1.57, 0.05, 37.75], [3.25, 0.04, 36.24], [-0.13, 2.97, 34.5], [1.56, 0.04, 34.5], [3.24, 0.04, 32.9], [-0.14, 2.97, 31.26], [1.55, 0.04, 31.26], [3.24, 0.04, 29.61], [-0.13, 2.97, 28.08], [1.56, 0.04, 28.02], [0.0, 2.91, 24.48], [4.95, 0.05, 37.75], [4.1, 1.51, 37.75], [0.72, 1.51, 36.24], [4.94, 0.04, 34.5], [4.1, 1.51, 34.5], [0.71, 1.51, 32.9], [4.93, 0.04, 31.26], [4.09, 1.51, 31.26], [0.71, 1.5, 29.64], [4.94, 0.04, 28.04], [4.1, 1.5, 28.02], [0.7, 1.53, 26.52]], "relaxed_positions_A": [[2.53, 4.39, 7.05], [3.21, 0.05, 7.28], [3.42, 2.76, 7.28], [0.97, 1.58, 7.28], [-0.0, 2.92, 8.1], [2.53, 1.46, 8.59], [-0.72, 4.33, 9.46], [-0.86, 1.6, 9.46], [1.57, 2.84, 9.46], [2.53, 4.39, 10.32], [-0.0, 2.93, 11.04], [3.23, 3.0, 11.88], [0.85, 1.3, 11.88], [3.52, 0.09, 11.88], [2.53, 1.46, 12.69], [0.0, 0.0, 13.26], [1.83, 2.85, 14.07], [1.68, 0.16, 14.07], [4.09, 1.38, 14.07], [0.0, 2.93, 14.9], [2.53, 1.46, 15.65], [0.7, 1.54, 16.49], [0.85, 4.23, 16.49], [-1.55, 3.01, 16.49], [0.0, 0.0, 17.3], [0.0, 2.93, 17.86], [-0.7, 1.39, 18.68], [1.68, 3.09, 18.68], [-0.98, 4.3, 18.68], [2.54, 1.46, 19.48], [0.01, -0.0, 20.24], [3.26, 0.09, 21.09], [3.37, 2.77, 21.11], [1.0, 1.53, 21.08], [0.02, 2.93, 21.81], [2.54, 1.46, 22.47], [-0.63, 4.28, 23.38], [-0.83, 1.66, 23.34], [1.49, 2.83, 23.33], [0.01, -0.01, 24.49], [2.43, 1.51, 37.8], [1.58, 2.97, 37.8], [3.27, 2.97, 36.29], [2.42, 1.51, 34.55], [1.58, 2.97, 34.55], [3.26, 2.97, 32.95], [2.41, 1.51, 31.31], [1.57, 2.97, 31.31], [3.25, 2.98, 29.69], [2.4, 1.51, 28.08], [1.55, 2.99, 28.12], [3.24, 3.01, 26.57], [-0.11, 2.97, 37.8], [1.58, 0.05, 37.8], [3.27, 0.05, 36.29], [-0.12, 2.97, 34.55], [1.58, 0.04, 34.55], [3.26, 0.04, 32.95], [-0.12, 2.97, 31.31], [1.57, 0.04, 31.31], [3.25, 0.05, 29.66], [-0.13, 2.98, 28.13], [1.57, 0.05, 28.11], [-0.01, 2.9, 24.49], [4.96, 0.05, 37.8], [4.12, 1.51, 37.8], [0.73, 1.51, 36.29], [4.95, 0.04, 34.55], [4.11, 1.51, 34.55], [0.72, 1.51, 32.95], [4.95, 0.04, 31.31], [4.1, 1.51, 31.31], [0.72, 1.51, 29.69], [4.93, 0.05, 28.13], [4.09, 1.52, 28.11], [0.69, 1.52, 26.59]], "largest_force_eV_per_A": 0.041}, "notes_on_the_results": {"warnings": ["The Fermi level has reached r²SCAN's own conduction band, whose carriers hold it back, so the barriers are less sure. The edges are read just behind the relaxed atoms.", "The joined cell has rearranged, moving an atom of Al in AlB₂ by 2.6 Å, and another search could end elsewhere.", "The crystals have begun to react or mix, and the values include that. These atoms have lost at least half of their shortest bonds to their own crystal, and are bonded to the other: 1 Al of AlB₂ (from B to O)."]}, "run_times": ["structure search with the learned potential PET-MAD and D3 (76 atoms): 291 s on 16 vCPUs (AMD EPYC).", "r²SCAN+rVV10 potentials and edges of a bulk crystal in our DFT code (10 atoms): 10 s on 16 vCPUs (AMD EPYC).", "HSE06 band edges of a bulk crystal in our DFT code (10 atoms): 10 s on 16 vCPUs (AMD EPYC).", "r²SCAN+rVV10 relaxation of a slab in our DFT code, 5 runs (36 to 76 atoms): 27 to 331 s each on 16 vCPUs (AMD EPYC, Intel Xeon).", "r²SCAN+rVV10 single point of a slab in our DFT code, 5 runs (36 to 76 atoms): 24 to 247 s each on 16 vCPUs (Intel Xeon)."]}